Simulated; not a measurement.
{"property": "segregation of a dopant, solute or vacancy to a planar fault", "host": "InAs", "host_structure": "zinc-blende", "fault": "antiphase boundary on (1 1 0)", "guest": "B on a site of In, neutral", "series": ["Guests on sites of In at the antiphase boundary on (1 1 0) in zinc-blende InAs"], "definition": "A segregation energy is that of the cell with the guest at a site, less that with it at the reference, 7.5 Å from the fault's middle. A negative one means that the fault binds the guest. The two elements change places across the boundary, so that as built like atoms bond, as many of each. As the clean fault relaxed, its two sides moved 0.6 Å sideways from the ideal structure's. The record is for this charge alone, which needn't be the stable one.", "method": "r²SCAN, with plane waves and PAW, in a fixed periodic cell of 128 sites, in which the faults lie 17 Å apart and the guest 10.6 Å from its images. The learned potential PET-MAD, which knows no charge, relaxed 16 starts, with the guest or its neighbours pushed off each site. r²SCAN relaxed every atom, from each ideal site, shaken and without symmetry. The plane waves faded out smoothly about a cutoff of 390 eV, with Gaussian smearing of 0.01 eV, and energies are taken to zero width. The k-mesh was 2×2×1, shifted off Γ. The DFT code's search for lower electronic states ran on each final structure, and included magnetic ones. HSE06 and PBEsol repeated the main sites as single points on r²SCAN's structures, at 300 and 300 eV. The structures were scaled by 0.996 for PBEsol, which brings the pure host to that functional's own volume. There is no spin–orbit coupling, and no vibration or temperature. Neighbours are listed out to 3.23 Å, or to 1.22 times the nearest one's distance if that is more.", "known_errors": "No segregation energy has been checked against a measurement. Wider or longer cells moved ten guests' energies by 0.003 eV (3%) on average, and at most by 0.019. A search with about three times the starts, and harder shakes, changed one of 32 cases drawn at random by over 0.01 eV: an interstitial H, by 0.08. None of those guests had a lone pair.", "doubts": ["Some of these results are doubtful; see the notes after them."], "segregation_energy_on_the_site_nearest_the_fault's_middle_eV": {"r2SCAN": -0.309, "HSE06": -0.301, "PBEsol": -0.218}, "agreement": "The methods agree on the sign. They span 0.091, or 33% of their mean size.", "sites": [{"height_ang": -1.04, "segregation_energy_eV": {"r2SCAN": -0.309, "HSE06": -0.301, "PBEsol": -0.218}, "r2SCAN": {"without_the_guest": {"neighbours_ang": "1 As at 2.645, 2 As at 2.674, 1 In at 2.766", "bader_charge_e": 0.59}, "neighbours_ang": "1 As at 2.157, 2 As at 2.182, 1 In at 2.386", "move_off_the_site_ang": 0.11, "bader_charge_e": 0.0, "gap_on_a_mesh_that_misses_the_band_edges_eV": 1.15}}, {"height_ang": -3.22, "segregation_energy_eV": {"r2SCAN": 0.11, "HSE06": 0.122, "PBEsol": 0.109}, "r2SCAN": {"without_the_guest": {"neighbours_ang": "2 As at 2.641, 1 As at 2.658, 1 As at 2.696", "bader_charge_e": 0.84}, "neighbours_ang": "2 As at 2.177, 1 As at 2.191, 1 As at 2.229", "move_off_the_site_ang": 0.04, "bader_charge_e": 0.22, "gap_on_a_mesh_that_misses_the_band_edges_eV": 1.17}}, {"height_ang": -5.46, "segregation_energy_eV": {"r2SCAN": -0.118}, "r2SCAN": {"without_the_guest": {"neighbours_ang": "2 As at 2.638, 2 As at 2.645", "bader_charge_e": 0.84}, "neighbours_ang": "1 As at 2.158, 1 As at 2.173, 2 As at 2.197", "move_off_the_site_ang": 0.04, "bader_charge_e": 0.23, "gap_on_a_mesh_that_misses_the_band_edges_eV": 1.26}}, {"height_ang": -7.54, "role": "the reference", "stands_at_eV": 0.0, "r2SCAN": {"without_the_guest": {"neighbours_ang": "3 As at 2.647, 1 As at 2.651", "bader_charge_e": 0.84}, "neighbours_ang": "2 As at 2.179, 2 As at 2.195", "move_off_the_site_ang": 0.04, "bader_charge_e": 0.24, "gap_on_a_mesh_that_misses_the_band_edges_eV": 1.23}}], "relaxation_volume_at_the_reference_from_the_cell's_pressure_r2SCAN_ang3": -38.4, "clean_fault_r2SCAN": {"energy_mJ_per_m2": 436, "expansion_along_the_normal_ang": 0.04, "volume_for_each_site_ang3": 28.57}, "perfect_crystal_r2SCAN": {"space_group": "F-43m (216)", "unstrained_cell_to_which_the_indices_refer": {"a_ang": 6.109, "b_ang": 6.109, "c_ang": 6.109, "alpha": 90.0, "beta": 90.0, "gamma": 90.0}, "bulk_modulus_at_fixed_shape_and_sites_GPa": 57, "unstrained_gap_eV": 0.09}, "structures_r2SCAN": {"about": "The atoms are those nearest the guest, in Å from it, with z along the fault's normal.", "cell_ang": [[8.64, -6.109, 0.0], [8.64, 6.109, 0.0], [0.0, 0.0, 34.639]], "at_a_height_of_-1.04_ang": ["B 0.000 0.000 0.000", "As 0.000 -1.215 -1.782", "As 1.821 1.202 0.005", "As -1.821 1.202 0.005", "In 0.000 -1.569 1.798", "As 2.083 2.507 2.109", "As -2.084 2.507 2.109", "In 2.136 -2.882 -1.991", "In -2.137 -2.883 -1.991", "In 0.000 0.053 -4.171", "In 2.076 3.022 -2.044", "In -2.077 3.022 -2.044", "In 4.230 -0.126 0.082", "In -4.230 -0.126 0.082", "As 0.000 -0.557 4.280", "As -2.074 -3.366 2.136", "As 2.074 -3.366 2.136", "In 0.000 4.186 2.144"], "at_the_reference": ["B 0.000 0.000 0.000", "As 0.000 -1.276 -1.765", "As 0.000 -1.260 1.778", "As -1.800 1.256 -0.035", "As 1.800 1.255 -0.035", "In 0.000 0.026 -4.119", "In -2.113 -2.933 2.001", "In 2.113 -2.933 2.001", "In -2.077 2.961 2.033", "In 2.077 2.961 2.032", "In 0.000 0.036 4.175", "In -2.115 -2.945 -2.089", "In 2.116 -2.945 -2.089", "In -2.078 2.959 -2.116", "In 2.078 2.959 -2.116", "In 4.203 -0.019 0.032", "In -4.202 -0.019 0.032"]}, "notes_on_the_results": {"doubts": ["The two farthest sites differ by 0.118 eV, or 38% of the largest energy near the fault, so the reference is that uncertain."]}, "run_times": ["r²SCAN relaxation of the perfect crystal, in the DFT code (2 atoms): 10 s on 8 vCPUs (AMD EPYC).", "a search of a boundary's structures on the learned potential PET-MAD (32 atoms): 30 s on 16 vCPUs (AMD EPYC).", "r²SCAN relaxation of a fault, with single points of it and of the perfect crystal, in the DFT code (32 atoms): 606 s on 16 vCPUs (AMD EPYC 9755).", "a search of a guest's sites and forms on the learned potential PET-MAD (128 atoms): 43 s on 16 vCPUs (Intel Xeon).", "r²SCAN runs of the wide cell without a guest, in the DFT code, 2 runs (128 atoms): 41 to 507 s each on 16 vCPUs (Intel Xeon).", "r²SCAN relaxation and single point of a guest at one site, in the DFT code, 4 runs (128 atoms): 411 to 781 s each on 16 vCPUs (Intel Xeon).", "HSE06 single points on r²SCAN's structures, in the DFT code (128 atoms): 1,948 s on 32 vCPUs (Intel Xeon).", "PBEsol search for the perfect crystal's volume, in the DFT code (2 atoms): 4 s on 8 vCPUs (AMD EPYC).", "PBEsol single points on r²SCAN's structures, in the DFT code, 3 runs (128 atoms): 121 to 187 s each on 16 vCPUs (AMD EPYC, AMD EPYC 9R45, Intel Xeon)."]}